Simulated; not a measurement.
{"reaction": "Rh(acac)(cod) + SiHCl3 → Rh(SiCl3)(cod) + Hacac", "what": "Silylation in the gas: the SiCl3 of SiHCl3 takes the place of acac on Rh, and that leaves with its H.", "abbreviations": {"Hacac": "acetylacetone (enol), C5H8O2", "acac": "acetylacetonate, C5H7O2", "cod": "1,5-cyclooctadiene, C8H12"}, "about": "One reaction of two uncharged molecules in the gas. The first is a precursor for atomic layer or chemical vapour deposition, a fragment of one or the product of its earlier exchanges, and the other a co-reactant, etchant, by-product or radical that it may meet. Such reactions run where doses overlap, and are only analogues of those on a surface. The reaction was listed by rule, so the same pair may react faster in another way, and its molecules may never have been made. Each is taken as a monomer, though some, such as BH3 and many of Al's, dimerise. Formulas show which atoms are joined, and no multiple bonds.", "method": {"program": "PySCF 2.15.1, in Gaussian basis sets with density fitting. Elements beyond Kr have scalar-relativistic core potentials, and lighter ones no relativity.", "search": "The learned potential OrbMol-v2 searched each molecule's shapes, conformers and spins. It sought the path from random guesses with the bonds half made, and by drawing the free molecules together, and followed each saddle down on both sides. Isomers of one complex are taken to interconvert freely.", "structures": "The lowest few forms of each molecule and the lowest path's saddles were relaxed in ωB97X-D3(BJ), in def2-TZVP with def2-SVP on C and H. So were that path's intermediates, and the reactants' complex and the deepest one where the potential binds them by over 34 kJ/mol, in one whole spin. That functional also gave the harmonic vibrations (by finite differences), the dipoles, the Mayer bond orders and the Hirshfeld charges, whose free atoms are spherical, spin-restricted Hartree–Fock ones.", "energies": "Single points on those structures in def2-TZVPD, with no counterpoise correction. ωB97M-V is the main method, and each molecule has the spin that is lowest in it. Open shells are unrestricted, and so is a singlet saddle, pair's complex or molecule with a partly filled d shell, where ωB97X-D3(BJ) finds that lower. Those states were tested for stability only in that functional, from which the others start. The d⁰ molecules of Cr, Ru and Os were tested too, unless a doubt says otherwise, but are taken as open shells only where all four functionals prefer that by 8 kJ/mol or more, since exact exchange favours it. Other singlet molecules are restricted and untested. r²SCAN has no exact exchange, and usually puts barriers too low. Spin–orbit coupling is left out, but for the levels of free O, OH and halogen atoms, which are from separate first-order PBE0 runs in our DFT code.", "thermal_terms": "Ideal gases at 1 bar, of rigid rotors with unscaled harmonic vibrations, each in one conformer. The entropy of modes under about 100 cm⁻¹ is damped by Grimme's formula. All the methods share these terms.", "rates": "Transition-state theory from the free reactants over each saddle, with Eckart's tunnelling. That is in series with their meeting, as hard spheres 5 Å across, and with the products' parting, by detailed balance with such a meeting (or for a single product, with its falling apart at kT/h). They're forward rates, in the limit of high pressure, with any complex in a steady state. An error of 10 kJ/mol changes one eightfold at 300 °C. The shared entropies' error can be tenfold too, and isn't in the spread."}, "known_errors": ["Against measurements on small molecules, ωB97M-V missed three of our five marks. Its reaction enthalpies are off by 7 kJ/mol on average (8%) in 27 cases with no transition metal, which passed, and by 20 (24%) in 14 with one, which missed. Its 16 rates of abstraction are off threefold on average, which passed. Its 12 other rates are off twentyfold, and their changes between like cases by 106%, which missed. The worst are its only two of transition metals: Ti(NMe2)4 with NH3 is ten million times too slow, for no known reason, and Fe(CO)4 with H2, which changes spin, 20,000 times too fast. Its 20 activation energies are off by 7 kJ/mol (42%), which missed. In that order CCSD(T), which lacks that Ti case, is off by 6%, 16%, elevenfold, eightfold and 21%. Four more cases have no calculated rate. Nearly all the rates are of silanes and germanes, and none is of Mo, W, Ru, Rh or Ir, nor of an exchange between centres, a silylation, an addition to an oxo or a transfer of O.", "In 47 random cases with a rate, most of them small, a separate search from other random starts gave one over ten times higher in 1 (2%), by 300,000 times, and over ten times lower in 2.", "DFT refines only the potential's lowest saddle for a stage, unless that fails. "], "molecules": {"Rh(acac)(cod)": {"spin": "singlet", "reacting_bonds": ["Rh–O 2.05 Å, order 0.35; summed over that group's 2 donor atoms, 0.70"], "charges_e": ["Rh +0.34"], "dipole_D": 0.47, "symmetry_number": 2}, "SiHCl3": {"spin": "singlet", "reacting_bonds": ["H–Si 1.47 Å, order 0.94"], "dipole_D": 0.83, "symmetry_number": 3}, "Rh(SiCl3)(cod)": {"spin": "singlet", "reacting_bonds": ["Rh–Si 2.23 Å, order 0.92"], "charges_e": ["Rh +0.15"], "dipole_D": 4.87, "symmetry_number": 1}, "Hacac": {"spin": "singlet", "reacting_bonds": ["H–O 1.01 Å, order 0.86"], "dipole_D": 3.23, "symmetry_number": 1}}, "reaction_enthalpy_at_298_K_kJ_mol": {"ωB97M-V": 82.6, "PW6B95-D3(BJ)": 72.1, "PBE0-D3(BJ)": 68.2, "r²SCAN-D4": 85.9, "range": "17.7 kJ/mol, 23% of their mean size", "signs": "agree"}, "of_which_zero_point_kJ_mol": 2.0, "reaction_entropy_at_298_K_J_mol_K": 35.9, "ωB97M-V_reaction_free_energy_at_1_bar_kJ_mol": {"100 °C": 69.5, "200 °C": 66.5, "300 °C": 63.5, "400 °C": 60.6}, "paths": [{"whole_spin": "singlet", "tries": 208, "path": "The lowest found. A lower one may exist.", "stages": [{"saddle_between": "the reactants' complex and an intermediate that of the reacting bonds has only the old Rh–O and the new Rh–Si, by descents on the potential, whose saddle is like this one", "imaginary_mode_cm-1": "98i", "enthalpy_over_the_free_reactants_at_298_K_kJ_mol": {"ωB97M-V": 22.5, "PW6B95-D3(BJ)": 20.9, "PBE0-D3(BJ)": 18.4, "r²SCAN-D4": 17.6, "range": "4.9 kJ/mol, 25% of their mean size", "signs": "agree"}, "of_which_zero_point_kJ_mol": 3.6, "entropy_at_298_K_J_mol_K": -189.4, "parting": ["Rh–O 2.03 Å, order 0.41; summed over that group's 2 donor atoms, 0.73", "H–Si 1.50 Å, order 0.74"], "forming": ["Rh–Si 2.79 Å, order 0.27", "H–O 2.40 Å, order 0.00"], "other_bonds_between_the_two": ["Rh–H 1.87 Å, order 0.22"], "charge_on_the_first_reactants_atoms_e": 0.03, "structure_Å": "Rh 0.00 0.00 0.00; C -0.61 -4.03 -1.41; H -1.19 -4.90 -1.05; H 0.45 -4.32 -1.50; H -0.96 -3.75 -2.41; C -0.73 -2.84 -0.50; O -0.04 -1.83 -0.89; C -1.54 -2.92 0.64; H -2.04 -3.88 0.80; C -1.74 -1.93 1.63; C -2.58 -2.28 2.84; H -1.96 -2.18 3.75; H -2.99 -3.29 2.80; H -3.40 -1.55 2.93; O -1.27 -0.76 1.61; C 2.05 -0.20 0.16; H 2.27 -1.27 0.08; C 1.72 0.45 -1.07; H 1.76 -0.18 -1.96; C 1.94 1.94 -1.31; H 2.83 2.29 -0.75; H 2.18 2.10 -2.37; C 0.70 2.78 -0.95; H 0.06 2.88 -1.84; H 0.98 3.81 -0.65; C -0.14 2.14 0.15; H -1.20 2.39 0.12; C 0.37 1.64 1.34; H -0.35 1.45 2.15; C 1.83 1.74 1.75; H 2.28 2.62 1.27; H 1.89 1.93 2.83; C 2.61 0.47 1.40; H 3.69 0.68 1.28; H 2.52 -0.25 2.23; Cl -3.12 -1.29 -2.50; Si -1.87 0.26 -2.05; H -1.78 0.14 -0.56; Cl -0.47 0.28 -3.51; Cl -2.90 2.02 -2.25"}, {"saddle_between": "an intermediate that of the reacting bonds has only the old Rh–O and the new Rh–Si and the products' complex, by descents on the potential, whose saddle is like this one", "imaginary_mode_cm-1": "153i", "enthalpy_over_the_free_reactants_at_298_K_kJ_mol": {"ωB97M-V": 64.8, "PW6B95-D3(BJ)": 66.2, "PBE0-D3(BJ)": 56.7, "r²SCAN-D4": 53.6, "range": "12.6 kJ/mol, 21% of their mean size", "signs": "agree"}, "of_which_zero_point_kJ_mol": -4.3, "entropy_at_298_K_J_mol_K": -163.6, "parting": ["Rh–O 2.00 Å, order 0.38; summed over that group's 2 donor atoms, 0.46", "H–Si 2.35 Å, order 0.11"], "forming": ["Rh–Si 2.23 Å, order 0.96", "H–O 1.83 Å, order 0.05"], "other_bonds_between_the_two": ["Rh–H 1.51 Å, order 0.79"], "charge_on_the_first_reactants_atoms_e": 0.16, "structure_Å": "Rh 0.00 0.00 0.00; C 2.15 -3.35 -3.29; H 1.60 -4.18 -3.76; H 2.97 -3.74 -2.68; H 2.56 -2.73 -4.09; C 1.23 -2.50 -2.43; O 1.64 -2.14 -1.32; C -0.05 -2.18 -3.02; H -0.21 -2.59 -4.02; C -1.09 -1.40 -2.54; C -2.31 -1.19 -3.41; H -2.29 -1.81 -4.32; H -3.21 -1.42 -2.83; H -2.36 -0.13 -3.69; O -1.18 -0.79 -1.40; C 0.45 1.24 1.68; H 0.64 2.26 1.34; C 1.50 0.33 1.52; H 2.39 0.72 1.03; C 1.75 -0.91 2.38; H 2.84 -1.07 2.43; H 1.44 -0.70 3.41; C 1.11 -2.21 1.87; H 1.73 -2.62 1.06; H 1.11 -2.97 2.67; C -0.28 -2.06 1.31; H -0.53 -2.72 0.47; C -1.26 -1.22 1.75; H -2.22 -1.26 1.22; C -1.18 -0.31 2.95; H -0.52 -0.75 3.71; H -2.18 -0.26 3.41; C -0.74 1.13 2.61; H -0.52 1.69 3.54; H -1.57 1.66 2.13; Cl 0.84 1.21 -3.36; Si 0.62 1.65 -1.37; H 1.28 -0.47 -0.63; Cl 2.33 2.70 -0.88; Cl -0.92 3.04 -1.27"}], "lowest_complexes_found": [{"what": "the products' complex", "enthalpy_over_the_free_reactants_at_298_K_kJ_mol": {"ωB97M-V": -16.4, "PW6B95-D3(BJ)": -17.8, "PBE0-D3(BJ)": -24.3, "r²SCAN-D4": -9.9, "range": "14.4 kJ/mol, 84% of their mean size", "signs": "agree"}, "entropy_at_298_K_J_mol_K": -159.9, "parting": ["Rh–O 2.14 Å, order 0.17", "H–Si 4.13 Å, order 0.00"], "forming": ["Rh–Si 2.30 Å, order 0.90", "H–O 0.99 Å, order 0.90"], "charge_on_the_first_reactants_atoms_e": 0.2}, {"what": "an intermediate that of the reacting bonds has only the old Rh–O and the new Rh–Si", "enthalpy_over_the_free_reactants_at_298_K_kJ_mol": {"ωB97M-V": -17.8, "PW6B95-D3(BJ)": -7.8, "PBE0-D3(BJ)": -9.4, "r²SCAN-D4": -15.4, "range": "10.0 kJ/mol, 79% of their mean size", "signs": "agree"}, "entropy_at_298_K_J_mol_K": -182.0, "parting": ["Rh–O 2.03 Å, order 0.41; summed over that group's 2 donor atoms, 0.76", "H–Si 2.28 Å, order 0.14"], "forming": ["Rh–Si 2.29 Å, order 0.97", "H–O 2.60 Å, order 0.00"], "other_bonds_between_the_two": ["Rh–H 1.54 Å, order 0.81"], "charge_on_the_first_reactants_atoms_e": 0.25}]}], "rates": {"°C": [100, 200, 300, 400], "log10_rate_constant_cm3_per_molecule_and_s": {"ωB97M-V": [-24.2, -22.2, -20.9, -20.0], "PW6B95-D3(BJ)": [-24.4, -22.4, -21.0, -20.1], "PBE0-D3(BJ)": [-23.1, -21.3, -20.2, -19.3], "r²SCAN-D4": [-22.6, -21.0, -19.9, -19.1], "range": [1.8, 1.4, 1.1, 1.0]}, "ωB97M-V_log10_chance_per_collision": [-14.5, -12.6, -11.3, -10.4], "ωB97M-V_limited_at_300_°C_by": "a saddle", "ωB97M-V_tunnelling_factor_at_the_highest_saddle": [1.0, 1.0, 1.0, 1.0]}, "notes_on_the_results": {"doubts": ["In the product an atom bridges the metal and a Si (Si–Cl 2.20 Å, order 0.82), which its formula doesn't show."]}, "run_times": ["search over shapes, conformers and spins, with the learned potential OrbMol-v2, 2 runs (25 to 35 atoms): 120 to 163 s each on 16 vCPUs (AMD EPYC).", "ωB97X-D3(BJ) relaxations and vibrations, and single points in four functionals, in PySCF, 2 runs (25 to 35 atoms): 3,702 to 6,096 s each on 16 vCPUs (AMD EPYC).", "search over shapes, conformers and spins, with the learned potential OrbMol-v2, 2 runs (5 to 15 atoms): 15 to 67 s each on 4 vCPUs (AMD EPYC).", "ωB97X-D3(BJ) relaxations and vibrations, and single points in four functionals, in PySCF, 2 runs (5 to 15 atoms): 83 to 399 s each on 8 vCPUs (AMD EPYC, Intel Xeon).", "search for a reaction's path, with the learned potential OrbMol-v2, 2 runs (40 atoms): 3,201 to 3,733 s each on 16 vCPUs (AMD EPYC).", "ωB97X-D3(BJ) saddle search and vibrations, and single points in four functionals, in PySCF, 2 runs (40 atoms): 12,586 to 20,710 s each on 32 vCPUs (AMD EPYC, Intel Xeon).", "ωB97X-D3(BJ) relaxation of a complex, its vibrations, and single points in four functionals, in PySCF, 2 runs (40 atoms): 11,296 to 15,390 s each on 32 vCPUs (AMD EPYC, Intel Xeon)."]}